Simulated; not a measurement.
{"material": "F-43m SiC(100) on I-42m Cu₂CdSnTe₄(001)", "family": "junctions of semiconductors and insulators", "design": {"substrate": "Cu2CdSnTe4", "film": "SiC", "fit": 1}, "method": "One abrupt interface between two stoichiometric slabs in vacuum, at 0 K, with the film strained to the substrate. Indices are on the axes of each space group's standard setting. Each crystal was relaxed beforehand in r²SCAN+rVV10 in VASP. The learned potential PET-MAD ranked its faces and endings, and with D3 chose the arrangement, and but for magnetic metals and some other magnets set the film's thinning and inner displacements and each slab's far face, which DFT holds as they are. r²SCAN+rVV10 in our DFT code (PAW, 480 eV, dipole correction) relaxed up to 6 Å on each side of the interface, and the same atoms of each slab alone, for up to three pairs of endings. The values are those of the pair with the highest work of separation less the cost of its two cuts, which is the potential's less what the bare slabs gain in DFT. Band edges are those of the unstrained bulk crystals in HSE06, plus any spin–orbit shift from r²SCAN in VASP, lined up by the atoms' potentials in each slab's middle, and followed to the interface along any field there.", "check_against_measurements": {"summary": "The valence offsets were compared with published measurements on 103 pairs, whatever face was measured, and the conduction offsets on 40, many of them derived from measured gaps. They were 0.91 and 0.93 eV off (root mean square). Half of the valence offsets were within 0.38 eV, but 19 missed by over 1 eV, and the worst by 3.9 eV. Sorted afterwards, those with a face that is said to be made neutral by a partly filled plane, or with a warning of a field, did no better than predicting no change, and those with a gap of over 6 eV were about 1.2 eV off. The work and the dipole are unchecked. About a fifth of the library was added after this comparison: most of its magnets, ordered alloys and semimetals, every crystal of over 24 atoms, and those with Pr, Nd or a noble gas.", "properties": {"valence offset": {"bar": "missed, with a mean error in a change of 0.92 eV, against a bar of 0.35 and 1.76 for predicting no change", "least_change_taken_as_resolved": "0.95 eV"}, "conduction offset": {"bar": "missed, with a mean error in a change of 0.70 eV, against a bar of 0.35 and 1.42 for predicting no change", "least_change_taken_as_resolved": "0.95 eV"}}}, "warnings": ["Spin–orbit coupling may close or invert Cu₂CdSnTe₄'s gap, which these edges don't allow for, so they may be out by a few tenths of an eV.", "Nothing tests how far the two crystals would react in time, or whether this interface could be grown. Other faces, endings or oxygen contents can give very different values."], "caution": "Some of these results are doubtful; see the notes after them.", "substrate": {"formula": "Cu2CdSnTe4", "space_group": "I-42m", "lattice_lengths_A": [6.214, 6.214, 12.35], "face": "(001)", "cells_in_the_ending": 1, "outer_planes_before_relaxing": "Cu, Te₂ at 1.3 Å (the cut goes through a plane of Cu₂, and leaves it partly filled, with Cu)", "on_the_relaxed_bare_face": "each element's outermost atom lies at a depth of 0.0 Å for Te, 0.0 Å for Cu, 1.7 Å for Cd and 1.8 Å for Sn", "hse06_gap_eV": 0.51, "r2scan_rvv10_gap_without_spin_orbit_coupling_eV": 0.17, "spin_orbit_coupling_included": true, "bare_ionisation_energy_eV": 4.87, "bare_electron_affinity_eV": 4.35}, "film": {"formula": "SiC", "space_group": "F-43m", "lattice_lengths_A": [4.35, 4.35, 4.35], "face": "(100)", "cells_in_the_ending": 2, "outer_planes_before_relaxing": "C, Si₂ at 1.1 Å, C₂ at 2.2 Å", "on_the_relaxed_bare_face": "each element's outermost atom lies at a depth of 0.0 Å for C and 1.1 Å for Si", "note": "The lattice lengths are the unstrained crystal's, and the bare levels the strained film's.", "hse06_gap_eV": 2.22, "r2scan_rvv10_gap_without_spin_orbit_coupling_eV": 1.68, "spin_orbit_coupling_included": false, "bare_ionisation_energy_eV": 8.29, "bare_electron_affinity_eV": 6.07}, "fit": "4 cells of SiC(100) on 1 of Cu₂CdSnTe₄(001), with [01-1] along [100], in 38.6 Å² and 104 atoms; the film is strained by +1.0% and +1.0% in the plane and −0.7% along its normal", "values": {"valence_offset_eV": -2.19, "conduction_offset_eV": -0.47, "work_of_separation_J_per_m2": 2.39, "shortest_distance_across_A": 2.08, "interface_dipole_eV": 1.24, "alignment": "staggered (type II), with the lower conduction edge in SiC and the higher valence edge in Cu₂CdSnTe₄"}, "standard_errors": {"valence_offset_eV": 0.2, "conduction_offset_eV": 0.2, "interface_dipole_eV": 0.2}, "definitions": {"valence_offset_eV": "The film's valence edge less the substrate's.", "conduction_offset_eV": "The film's conduction edge less the substrate's.", "work_of_separation_J_per_m2": "The energy to part the interface into two relaxed slabs, with the film still strained.", "shortest_distance_across_A": "The shortest distance between an atom of the substrate and one of the film.", "interface_dipole_eV": "How far joining raises the film's levels against the substrate's, from where a common vacuum level puts them.", "standard_errors": "Rough allowances for tied endings, a field in a slab, charge in r²SCAN's bands or a semimetal's gap on the k-mesh. They aren't statistical, and leave out the method's own error."}, "search": ["the learned potential PET-MAD, with D3's dispersion, relaxed 32 placings of 2 pairs of endings, and has a work of separation of 2.45 J/m² for this one", "Cu₂CdSnTe₄ ends, before relaxing and in one cell of its face, in Cu, Te₂ at 1.3 Å (the cut goes through a plane of Cu₂, and leaves it partly filled, with Cu)", "SiC(100) is made neutral by a partly filled outer plane, and ends, before relaxing and in 2 cells of its face, in C, Si₂ at 1.1 Å, C₂ at 2.2 Å"], "other_endings": ["in the same DFT with SiC ending in Si, C₂ at 1.1 Å, Si₂ at 2.2 Å, which ranks 0.47 J/m² behind: valence offset −1.13 eV, conduction offset +0.58 eV, dipole +0.54 eV and work of separation 1.58 J/m², with a bare ionisation energy of 6.54 eV for SiC and C–Cu nearest across (its joined cell's furthest atom, of Cu, moved 1.87 Å; less sure, for a rearranged joined cell and a rearranged bare slab)"], "bonding": "shortest distance across 2.08 Å (C–Cu, the film's atom first); contacts within 1.17 times their covalent radii and 0.7 Å of both atoms' shortest: C–Cu 2.6 per nm² at 2.08 Å, C–Te 5.2 per nm² at 2.16–2.20 Å, Si–Cu 5.2 per nm² at 2.32 Å, Si–Te 5.2 per nm² at 2.59–2.60 Å", "structure": {"cell_A": [[6.214, 0.0, 0.0], [0.0, 6.214, 0.0], [0.0, 0.0, 56.0]], "symbols": "Cu Te Te Cd Sn Te Te Cu Cu Te Te Cd Sn Te Te Cu Cu Te Te Cd Sn Te Te Cu Cu Te Te Cd Sn Te Te Cu C Si Si C C Si Si C C Si Si C C Si Si C C Si Si C C Si Si C C Si Si C C Si Si C C Si Si C C Si Si C C Si Si C C Si Si C C Si Si C C Si Si C C Si Si C C Si Si C C Si Si C C Si Si C", "substrate_atoms": 32, "positions_from_the_learned_potential_A": [[3.11, 0.03, 6.67], [4.88, 1.68, 6.67], [1.37, 4.56, 6.67], [3.1, 3.1, 8.37], [6.21, 6.21, 8.45], [1.55, 1.54, 10.18], [4.66, 4.67, 10.18], [0.0, 3.11, 11.51], [3.11, 0.0, 11.51], [1.57, 4.65, 12.84], [4.65, 1.57, 12.84], [0.0, 0.0, 14.6], [3.11, 3.11, 14.6], [4.65, 4.65, 16.35], [1.57, 1.57, 16.35], [3.11, 0.0, 17.68], [0.0, 3.11, 17.68], [4.67, 1.54, 19.02], [1.54, 4.67, 19.02], [3.11, 3.11, 20.77], [0.0, 0.0, 20.77], [1.54, 1.54, 22.53], [4.67, 4.67, 22.53], [0.0, 3.11, 23.86], [3.11, 0.0, 23.86], [1.65, 4.54, 25.17], [4.52, 1.71, 25.27], [0.67, 0.69, 26.18], [3.74, 3.99, 27.13], [0.3, 4.67, 29.17], [2.47, 1.49, 28.26], [5.18, 1.54, 29.55], [2.69, 0.03, 49.33], [3.96, 0.01, 48.18], [1.41, 0.0, 48.18], [1.14, 4.66, 47.15], [1.13, 1.56, 47.15], [2.69, 4.65, 46.05], [2.69, 1.57, 46.06], [2.69, 0.0, 44.99], [5.8, 0.0, 44.98], [4.24, 0.0, 43.9], [1.14, 0.0, 43.9], [1.14, 4.66, 42.83], [1.14, 1.55, 42.83], [2.69, 4.66, 41.75], [2.69, 1.55, 41.75], [2.69, 0.0, 40.67], [5.8, 0.0, 40.67], [4.24, 0.0, 39.59], [1.14, 0.0, 39.59], [1.14, 4.66, 38.51], [1.14, 1.55, 38.51], [2.69, 4.66, 37.43], [2.69, 1.55, 37.43], [2.69, 0.0, 36.35], [5.8, 0.0, 36.35], [4.23, 6.21, 35.28], [1.14, 6.21, 35.28], [1.15, 4.66, 34.2], [1.15, 1.55, 34.2], [2.68, 4.66, 33.1], [2.69, 1.55, 33.1], [2.67, 6.2, 31.98], [5.8, 0.01, 32.1], [1.09, 3.0, 30.98], [1.08, 0.12, 30.98], [0.98, 1.57, 29.86], [5.79, 3.14, 49.33], [0.86, 3.11, 48.18], [4.52, 3.11, 48.18], [4.25, 1.56, 47.15], [4.24, 4.66, 47.15], [5.8, 1.54, 46.05], [5.8, 4.68, 46.06], [5.8, 3.11, 44.99], [2.69, 3.11, 44.98], [1.14, 3.11, 43.9], [4.25, 3.11, 43.9], [4.24, 1.55, 42.83], [4.24, 4.66, 42.83], [5.8, 1.55, 41.75], [5.8, 4.66, 41.75], [5.8, 3.11, 40.67], [2.69, 3.11, 40.67], [1.14, 3.11, 39.59], [4.24, 3.11, 39.59], [4.24, 1.55, 38.51], [4.24, 4.66, 38.51], [5.8, 1.55, 37.43], [5.8, 4.66, 37.43], [5.8, 3.11, 36.35], [2.69, 3.11, 36.35], [1.14, 3.11, 35.28], [4.24, 3.11, 35.28], [4.23, 1.55, 34.19], [4.23, 4.66, 34.19], [5.8, 1.55, 33.17], [5.81, 4.66, 33.15], [5.81, 3.1, 32.1], [2.68, 3.12, 31.98], [4.28, 6.15, 30.98], [4.29, 3.14, 30.98], [4.45, 4.65, 29.92]], "relaxed_positions_A": [[3.11, 0.03, 6.67], [4.88, 1.68, 6.67], [1.37, 4.56, 6.67], [3.1, 3.1, 8.37], [6.21, 6.21, 8.45], [1.55, 1.54, 10.18], [4.66, 4.67, 10.18], [0.0, 3.11, 11.51], [3.11, 0.0, 11.51], [1.57, 4.65, 12.84], [4.65, 1.57, 12.84], [0.0, 0.0, 14.6], [3.11, 3.11, 14.6], [4.65, 4.65, 16.35], [1.57, 1.57, 16.35], [3.11, 0.0, 17.68], [0.0, 3.11, 17.68], [4.67, 1.54, 19.02], [1.54, 4.67, 19.02], [3.11, 3.11, 20.77], [0.0, 0.0, 20.77], [1.54, 1.54, 22.53], [4.67, 4.67, 22.53], [0.0, 3.11, 23.86], [3.11, 0.0, 23.86], [1.59, 4.58, 25.2], [4.49, 1.7, 25.26], [0.72, 0.83, 26.13], [3.77, 4.01, 27.0], [0.28, 4.68, 29.18], [2.47, 1.51, 28.24], [5.16, 1.56, 29.53], [2.72, 0.05, 49.38], [3.99, 0.02, 48.23], [1.44, 0.02, 48.22], [1.17, 4.68, 47.19], [1.16, 1.57, 47.19], [2.72, 4.66, 46.1], [2.72, 1.58, 46.1], [2.72, 0.02, 45.03], [5.83, 0.02, 45.03], [4.27, 0.02, 43.94], [1.17, 0.02, 43.94], [1.17, 4.67, 42.87], [1.17, 1.57, 42.87], [2.72, 4.67, 41.79], [2.72, 1.57, 41.79], [2.72, 0.01, 40.71], [5.83, 0.01, 40.71], [4.27, 0.01, 39.63], [1.17, 0.01, 39.63], [1.17, 4.67, 38.55], [1.17, 1.57, 38.55], [2.72, 4.67, 37.47], [2.72, 1.57, 37.47], [2.72, 0.01, 36.39], [5.83, 0.01, 36.39], [4.27, 6.23, 35.31], [1.17, 6.23, 35.32], [1.18, 4.68, 34.24], [1.18, 1.57, 34.24], [2.71, 4.67, 33.13], [2.71, 1.57, 33.12], [2.7, 6.21, 32.01], [5.84, 0.03, 32.12], [1.12, 3.01, 30.99], [1.11, 0.13, 30.98], [0.99, 1.58, 29.87], [5.82, 3.15, 49.38], [0.89, 3.13, 48.23], [4.55, 3.12, 48.22], [4.28, 1.57, 47.19], [4.27, 4.68, 47.19], [5.83, 1.56, 46.1], [5.83, 4.69, 46.1], [5.83, 3.12, 45.03], [2.72, 3.12, 45.03], [1.17, 3.12, 43.94], [4.28, 3.12, 43.94], [4.27, 1.57, 42.87], [4.27, 4.67, 42.87], [5.83, 1.57, 41.79], [5.83, 4.67, 41.79], [5.83, 3.12, 40.71], [2.72, 3.12, 40.71], [1.17, 3.12, 39.63], [4.27, 3.12, 39.63], [4.27, 1.57, 38.55], [4.27, 4.67, 38.55], [5.83, 1.57, 37.47], [5.83, 4.67, 37.47], [5.83, 3.12, 36.39], [2.72, 3.12, 36.39], [1.17, 3.12, 35.32], [4.27, 3.12, 35.31], [4.26, 1.57, 34.23], [4.26, 4.68, 34.22], [5.84, 1.57, 33.19], [5.84, 4.68, 33.17], [5.84, 3.11, 32.13], [2.71, 3.14, 32.02], [4.3, 6.2, 31.0], [4.31, 3.14, 31.0], [4.48, 4.67, 29.96]], "largest_force_eV_per_A": 0.035}, "notes_on_the_results": {"known_limit": "Our DFT code often warns that a k-mesh, which is shifted off Γ, lacks the crystal's symmetry. For 107 bulk crystals with that warning, the HSE06 gaps were within 0.1 eV of VASP's. Its effect on the slabs is untested. ", "warnings": ["Cu₂CdSnTe₄'s bare levels, and so the dipole, are those of its partly filled plane, and may be far from a real surface's. So may the line-up, where the crystals hardly bond.", "Alone, the slab of SiC has states deep in its gap, as a face that isn't fully reconstructed does. Its bare levels, the dipole and the work may therefore be far from a real surface's, and so may the line-up where the crystals hardly bond.", "In r²SCAN's narrower gaps the two crystals' bands overlap, so charge that passes between them may make the offsets too small.", "The joined cell has rearranged, moving an atom of Cu in Cu₂CdSnTe₄ by 1.9 Å, and another search could end elsewhere.", "The crystals have begun to react or mix, and the values include that. These atoms have lost at least half of their shortest bonds to their own crystal, and are bonded to the other: 1 Te of Cu₂CdSnTe₄ (from Cd to C) and 1 Cu of Cu₂CdSnTe₄ (from Te to C).", "Alone, the slab of Cu₂CdSnTe₄ has rearranged, moving an atom of Cu by 1.3 Å. Its bare levels are that slab's, and the work is measured against it."]}, "run_times": ["structure search with the learned potential PET-MAD and D3 (104 atoms): 266 s on 16 vCPUs (Intel Xeon).", "r²SCAN+rVV10 potentials and edges of a bulk crystal in our DFT code, 2 runs (2 to 8 atoms): 6 to 8 s each on 16 vCPUs (AMD EPYC, Intel Xeon).", "HSE06 band edges of a bulk crystal in our DFT code, 2 runs (2 to 8 atoms): 8 to 22 s each on 16 vCPUs (Intel Xeon).", "r²SCAN+rVV10 relaxation of a slab in our DFT code, 5 runs (32 to 104 atoms): 97 to 669 s each on 16 vCPUs (Intel Xeon).", "r²SCAN+rVV10 single point of a slab in our DFT code, 5 runs (32 to 104 atoms): 42 to 210 s each on 16 vCPUs (Intel Xeon)."]}